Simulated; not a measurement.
{"formula": "Rb2ZnSi2O6", "space_group": "C222_1", "property": "Bader charges", "method": {"name": "r²SCAN, with Bader's analysis of the density", "program": "our DFT code", "known_error": "In our tests on over 100 crystals, our DFT code's and VASP's mean charges of an element differed by 0.01 e in the median, and by about 0.3 e at most, in perchlorates, where our DFT code's match a calculation with all the electrons."}, "notes": ["Sites are numbered by element in the order of the structure's list, and are given only where an element's atoms differ by 0.05 e or more.", "A Bader charge is not an oxidation state: in a salt it's usually smaller, and in an alloy it also counts how the atoms share the space.", "Our own script averages the atoms' charges, and gives any maximum of the density on a bond between two like atoms of a non-metal or metalloid to those atoms.", "The remaining notes are on the crystal's structure and ground state.", "The gap in r²SCAN is typically 20 to 30% too narrow, by our tests."], "values": {"mean_charges_e": {"Rb": 0.87, "Zn": 1.34, "Si": 3.31, "O": -1.62}, "charges_of_unlike_sites_e": {"O1": -1.7, "O2": -1.7, "O3": -1.58, "O4": -1.58}, "mean_basin_volumes_Å3": {"Rb": 24.9, "Zn": 11.0, "Si": 2.8, "O": 16.6}}, "structure": {"cell": {"a": 6.571, "b": 9.616, "c": 10.51}, "sites": [["Rb", "8c", 0.1107, 0.172, 0.4211], ["Zn", "4b", 0, 0.8121, 0.25], ["Si", "8c", 0.1493, 0.4787, 0.6381], ["O", "4a", 0.4746, 0, 0], ["O", "4b", 0, 0.4574, 0.25], ["O", "8c", 0.1467, 0.0707, 0.8679], ["O", "8c", 0.1868, 0.3154, 0.6619]], "relaxed_in": "r²SCAN", "starting_structure": "a guess, made by putting other elements into another crystal's structure, and relaxing or resizing it with learned potentials"}, "ground_state": {"method": "r²SCAN", "program": "our DFT code", "energy_above_hull_meV_per_atom": 0, "magnetic_order": "none"}, "run_times": {"this_property": ["Our DFT code, r²SCAN single point with Bader charges (22 atoms, 144 k-points): 23 s on 16 vCPUs (Intel Xeon)."]}}